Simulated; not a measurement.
{"material": "I4/mcm Fe₂B(001) on R-3c RhF₃(01-12)", "family": "metals on semiconductors and insulators", "design": {"substrate": "RhF3", "film": "Fe2B", "fit": 1}, "method": "One abrupt interface between two stoichiometric slabs in vacuum, at 0 K, with the film strained to the substrate. Indices are on the axes of each space group's standard setting. Each crystal was relaxed beforehand in r²SCAN+rVV10 in VASP. The learned potential PET-MAD ranked its faces and endings, and with D3 chose the arrangement, and but for magnetic metals and some other magnets set the film's thinning and inner displacements and each slab's far face, which DFT holds as they are. r²SCAN+rVV10 in our DFT code (PAW, 480 eV, dipole correction) relaxed up to 6 Å on each side of the interface, and the same atoms of each slab alone, for up to three pairs of endings. The values are those of the pair with the highest work of separation less the cost of its two cuts, which is the potential's less what the bare slabs gain in DFT. Band edges are those of the unstrained bulk crystals in HSE06, plus any spin–orbit shift from r²SCAN in VASP, lined up by the atoms' potentials in each slab's middle, and followed to the interface along any field there.", "check_against_measurements": {"summary": "The barriers were compared with published measurements on 249 pairs, whatever face was measured and with a pair's two barriers related by its measured gap, and were 0.45 eV off for electrons and 0.53 for holes (root mean square), with the largest misses on wide gaps. Their differences between two substrates under one metal beat predicting none, though for electrons only narrowly without the gaps of over 5 eV, but those between two metals on one substrate didn't: they were 0.44 eV off against 0.38, though 70% of those measured at 0.2 eV or more had the right sign. The works were compared with those of 62 pairs, mostly from liquid drops on ceramics or glass and then raised by 28% (the median by which the solid metals' calculated surface energies exceed their liquids' measured surface tensions), and were 0.76 J/m² too high on average, most of all on nitrides, SiC and diamond, and their differences were worse than predicting none (1.04 against 0.54 J/m²). The dipole is unchecked. Where two metals' barriers were calculated to differ by 0.65 eV or more, the measured difference was typically a third of that, so a ranking of metals is the calculation's, and may not hold in real contacts. The 25 electron barriers that were calculated at 0.6 eV or less, with 1.5 eV or more for holes, were 0.5 eV too low on average. About a fifth of the library was added after this comparison: most of its magnets, ordered alloys and semimetals, every crystal of over 24 atoms, and those with Pr, Nd or a noble gas. Eleven electron barriers with those metals, seven of them Cr's, were then 0.77 eV off, or 0.43 without Cr on BN, which was 2.2 eV too low. Three more were stopped unfinished.", "properties": {"electron barrier": {"bar": "missed, with an error in a change of substrate of 0.63 eV, against a bar of 0.40 and 1.31 for predicting no change", "least_change_taken_as_resolved": "0.65 eV"}, "hole barrier": {"bar": "missed, with an error in a change of substrate of 0.80 eV, against a bar of 0.40 and 1.71 for predicting no change", "least_change_taken_as_resolved": "0.8 eV"}}, "failed": {"a barrier's change between two metals on one substrate": "an error of 0.44 eV, against a bar of 0.40 and 0.38 for predicting no change", "work of separation": "an error in a change of 1.04 J/m², against a bar of 0.45 and 0.54 for predicting no change"}}, "known_limit": "Against measurements of liquid metals on crystals with a gap, this method's works of separation did worse than predicting no change. They are those of ideal, clean faces, and can be many times the measured ones, above all on diamond, SiC and nitrides. Our DFT code often warns that a k-mesh, which is shifted off Γ, lacks the crystal's symmetry. For 107 bulk crystals with that warning, the HSE06 gaps were within 0.1 eV of VASP's. Its effect on the slabs is untested.", "warnings": ["Nothing tests how far the two crystals would react in time, or whether this interface could be grown. Other faces, endings or oxygen contents can give very different values."], "caution": "Some of these results are doubtful; see the notes after them.", "substrate": {"formula": "RhF3", "space_group": "R-3c", "lattice_lengths_A": [4.837, 4.837, 13.542], "face": "(01-12)", "cells_in_the_ending": 1, "outer_planes_before_relaxing": "F, F₂ at 1.2 Å, Rh₂ at 1.8 Å, F₂ at 2.4 Å (the cut goes through a plane of F₂, and leaves it partly filled, with F)", "on_the_relaxed_bare_face": "each element's outermost atom lies at a depth of 0.0 Å for F and 1.7 Å for Rh", "hse06_gap_eV": 3.2, "r2scan_rvv10_gap_without_spin_orbit_coupling_eV": 1.43, "spin_orbit_coupling_included": true, "bare_ionisation_energy_eV": 9.55, "bare_electron_affinity_eV": 6.35}, "film": {"formula": "Fe2B", "space_group": "I4/mcm", "lattice_lengths_A": [5.081, 5.081, 4.226], "face": "(001)", "cells_in_the_ending": 1, "outer_planes_before_relaxing": "B, Fe₄ at 1.1 Å, B₂ at 2.1 Å (the cut goes through a plane of B₂, and leaves it partly filled, with B)", "on_the_relaxed_bare_face": "each element's outermost atom lies at a depth of 0.0 Å for B and 0.7 Å for Fe", "note": "The lattice lengths are the unstrained crystal's, and the bare levels the strained film's.", "bare_work_function_eV": 5.27}, "fit": "1 cell of Fe₂B(001) on 1 of RhF₃(01-12), with [100] along [2-1-10], in 25.7 Å² and 92 atoms; the film is strained by +4.5% and −4.8% in the plane and +0.2% along its normal", "values": {"electron_barrier_eV": 1.49, "hole_barrier_eV": 1.71, "work_of_separation_J_per_m2": 2.45, "shortest_distance_across_A": 1.96, "interface_dipole_eV": -2.56}, "standard_errors": {"work_of_separation_J_per_m2": 0.05, "electron_barrier_eV": 0.01, "hole_barrier_eV": 0.01, "interface_dipole_eV": 0.25, "shortest_distance_across_A": 0.04}, "definitions": {"electron_barrier_eV": "The substrate's conduction edge less the Fermi level.", "hole_barrier_eV": "The Fermi level less the substrate's valence edge.", "work_of_separation_J_per_m2": "The energy to part the interface into two relaxed slabs, with the film still strained.", "shortest_distance_across_A": "The shortest distance between an atom of the substrate and one of the film.", "interface_dipole_eV": "How far joining raises the film's levels against the substrate's, from where a common vacuum level puts them.", "standard_errors": "Rough allowances for tied endings, a field in a slab, charge in r²SCAN's bands or a semimetal's gap on the k-mesh. They aren't statistical, and leave out the method's own error."}, "search": ["the learned potential PET-MAD, with D3's dispersion, relaxed 32 placings of 3 pairs of endings, and has a work of separation of 3.01 J/m² for this one", "RhF₃ ends, before relaxing and in one cell of its face, in F, F₂ at 1.2 Å, Rh₂ at 1.8 Å, F₂ at 2.4 Å (the cut goes through a plane of F₂, and leaves it partly filled, with F)", "Fe₂B ends, before relaxing and in one cell of its face, in B, Fe₄ at 1.1 Å, B₂ at 2.1 Å (the cut goes through a plane of B₂, and leaves it partly filled, with B)", "the potential has no spin, and was given Cr in place of Fe", "in the search, ferromagnetic Fe₂B kept its bulk's structure throughout"], "other_endings": ["in the same DFT with Fe₂B ending in Fe₄, B₂ at 1.1 Å, Fe₄ at 2.1 Å, which ranks 0.51 J/m² behind: electron barrier 1.50 eV, hole barrier 1.70 eV, dipole −3.07 eV and work of separation 2.34 J/m², with a bare work function of 4.78 eV for Fe₂B and Fe–F nearest across (its joined cell's furthest atom, of F, moved 0.32 Å; less sure, for states deep in a bare slab's gap)", "in the same DFT with Fe₂B ending in B₂, Fe₄ at 1.1 Å, B₂ at 2.1 Å, which ranks 0.71 J/m² behind: electron barrier 1.83 eV, hole barrier 1.37 eV, dipole −2.74 eV and work of separation 1.39 J/m², with a bare work function of 5.44 eV for Fe₂B and B–F nearest across (its joined cell's furthest atom, of F, moved 0.46 Å; less sure, for a field in a slab and states deep in a bare slab's gap)", "another pair of endings ties with the first, in this ranking or in the potential's alone, so its values could have come first"], "bonding": "shortest distance across 1.96 Å (Fe–F, the film's atom first); contacts within 1.17 times their covalent radii and 0.7 Å of both atoms' shortest: Fe–F 11.7 per nm² at 1.96–2.18 Å, B–Rh 3.9 per nm² at 2.06 Å", "structure": {"cell_A": [[4.837, 0.0, 0.0], [0.0, 5.308, 0.0], [0.0, 0.0, 51.2]], "symbols": "F F F Rh Rh F F F F F F Rh Rh F F F F F F Rh Rh F F F F F F Rh Rh F F F F F F Rh Rh F F F F F F Rh Rh F F F F F F Rh Rh F F F B Fe Fe Fe Fe B B Fe Fe Fe Fe B B Fe Fe Fe Fe B B Fe Fe Fe Fe B B Fe Fe Fe Fe B B Fe Fe Fe Fe B", "substrate_atoms": 56, "positions_from_the_learned_potential_A": [[3.96, 2.93, 6.64], [1.49, 3.68, 7.68], [0.72, 1.02, 7.67], [4.74, 2.7, 8.33], [2.31, 0.04, 8.33], [3.14, 1.74, 8.95], [3.96, 4.41, 8.94], [1.56, 5.14, 10.14], [0.8, 2.49, 10.14], [4.04, 0.55, 11.3], [3.22, 3.2, 11.31], [2.42, 4.91, 11.91], [0.0, 2.25, 11.92], [0.79, 3.96, 12.53], [1.63, 1.3, 12.53], [4.0, 2.03, 13.7], [3.25, 4.68, 13.7], [1.63, 2.75, 14.86], [0.79, 0.09, 14.86], [0.0, 1.8, 15.48], [2.42, 4.45, 15.48], [3.21, 0.85, 16.09], [4.05, 3.51, 16.09], [1.58, 4.23, 17.26], [0.84, 1.58, 17.26], [4.05, 4.95, 18.43], [3.21, 2.3, 18.43], [2.42, 4.0, 19.04], [0.0, 1.35, 19.04], [0.79, 3.06, 19.66], [1.63, 0.4, 19.66], [4.0, 1.13, 20.82], [3.25, 3.78, 20.82], [1.63, 1.85, 21.99], [0.79, 4.5, 21.99], [0.0, 0.9, 22.6], [2.42, 3.55, 22.6], [3.21, 5.26, 23.22], [4.05, 2.61, 23.22], [1.58, 3.33, 24.39], [0.84, 0.68, 24.39], [4.05, 4.05, 25.55], [3.21, 1.4, 25.55], [2.43, 3.1, 26.17], [0.0, 0.45, 26.17], [0.83, 2.13, 26.8], [1.61, 4.79, 26.8], [4.01, 0.25, 27.97], [3.22, 2.88, 27.93], [1.65, 0.81, 29.2], [0.79, 3.44, 29.17], [0.01, 5.17, 29.72], [2.4, 2.52, 29.9], [3.25, 4.24, 30.59], [4.05, 1.51, 30.6], [0.81, 4.68, 31.46], [4.42, 5.02, 44.56], [2.81, 0.59, 43.5], [1.19, 4.13, 43.5], [3.61, 3.25, 43.5], [0.39, 1.48, 43.5], [2.0, 2.36, 42.44], [4.42, 5.02, 42.44], [0.39, 3.25, 41.39], [3.61, 1.48, 41.39], [1.19, 0.59, 41.39], [2.81, 4.13, 41.39], [4.42, 5.02, 40.33], [2.0, 2.36, 40.33], [2.81, 0.59, 39.27], [1.19, 4.13, 39.27], [3.61, 3.25, 39.27], [0.39, 1.48, 39.27], [2.0, 2.36, 38.21], [4.42, 5.02, 38.21], [0.39, 3.25, 37.15], [3.61, 1.48, 37.15], [1.19, 0.59, 37.15], [2.81, 4.13, 37.15], [4.42, 5.02, 36.09], [2.0, 2.36, 36.09], [2.81, 0.59, 35.04], [1.19, 4.13, 35.04], [3.61, 3.25, 35.04], [0.39, 1.48, 35.04], [2.0, 2.36, 33.98], [4.42, 5.02, 33.98], [0.39, 3.25, 32.92], [3.61, 1.48, 32.92], [1.19, 0.59, 32.92], [2.81, 4.13, 32.92], [2.0, 2.36, 31.86]], "relaxed_positions_A": [[3.96, 2.93, 6.64], [1.49, 3.68, 7.68], [0.72, 1.02, 7.67], [4.74, 2.7, 8.33], [2.31, 0.04, 8.33], [3.14, 1.74, 8.95], [3.96, 4.41, 8.94], [1.56, 5.14, 10.14], [0.8, 2.49, 10.14], [4.04, 0.55, 11.3], [3.22, 3.2, 11.31], [2.42, 4.91, 11.91], [0.0, 2.25, 11.92], [0.79, 3.96, 12.53], [1.63, 1.3, 12.53], [4.0, 2.03, 13.7], [3.25, 4.68, 13.7], [1.63, 2.75, 14.86], [0.79, 0.09, 14.86], [0.0, 1.8, 15.48], [2.42, 4.45, 15.48], [3.21, 0.85, 16.09], [4.05, 3.51, 16.09], [1.58, 4.23, 17.26], [0.84, 1.58, 17.26], [4.05, 4.95, 18.43], [3.21, 2.3, 18.43], [2.42, 4.0, 19.04], [0.0, 1.35, 19.04], [0.79, 3.06, 19.66], [1.63, 0.4, 19.66], [4.0, 1.13, 20.82], [3.25, 3.78, 20.82], [1.63, 1.85, 21.99], [0.79, 4.5, 21.99], [0.0, 0.9, 22.6], [2.42, 3.55, 22.6], [3.21, 5.26, 23.22], [4.05, 2.61, 23.22], [1.58, 3.33, 24.39], [0.84, 0.68, 24.39], [4.05, 4.05, 25.55], [3.21, 1.4, 25.55], [2.43, 3.1, 26.17], [-0.0, 0.45, 26.16], [0.81, 2.14, 26.79], [1.61, 4.8, 26.8], [3.99, 0.24, 27.94], [3.2, 2.89, 27.95], [1.67, 0.84, 29.16], [0.8, 3.45, 29.15], [0.04, 5.19, 29.65], [2.38, 2.52, 29.94], [3.27, 4.28, 30.51], [4.1, 1.55, 30.46], [0.88, 4.78, 31.39], [4.4, 5.07, 44.45], [2.79, 0.65, 43.4], [1.18, 4.19, 43.4], [3.59, 3.31, 43.4], [0.37, 1.53, 43.4], [1.98, 2.42, 42.34], [4.4, 5.07, 42.34], [0.37, 3.31, 41.28], [3.59, 1.53, 41.28], [1.18, 0.65, 41.28], [2.79, 4.19, 41.28], [4.4, 5.07, 40.22], [1.98, 2.42, 40.22], [2.79, 0.65, 39.16], [1.18, 4.19, 39.16], [3.59, 3.31, 39.16], [0.37, 1.53, 39.16], [1.98, 2.42, 38.1], [4.4, 5.07, 38.1], [0.34, 3.33, 37.04], [3.62, 1.51, 37.04], [1.19, 0.65, 37.05], [2.78, 4.18, 37.04], [4.39, 5.07, 35.93], [1.99, 2.42, 36.06], [2.75, 0.7, 34.92], [1.21, 4.16, 34.92], [3.57, 3.32, 34.89], [0.37, 1.55, 34.96], [2.0, 2.43, 33.77], [4.37, 5.07, 33.96], [0.34, 3.29, 32.86], [3.64, 1.5, 32.84], [1.13, 0.7, 32.89], [2.89, 4.14, 32.66], [1.94, 2.3, 31.93]], "largest_force_eV_per_A": 0.038}, "notes_on_the_results": {"warnings": ["Alone, the slab of RhF₃ has states deep in its gap, as a face that isn't fully reconstructed does. Its bare levels, the dipole and the work may therefore be far from a real surface's, and so may the line-up where the crystals hardly bond."]}, "run_times": ["structure search with the learned potential PET-MAD and D3 (92 atoms): 283 s on 16 vCPUs (AMD EPYC).", "r²SCAN+rVV10 potentials and edges of a bulk crystal in our DFT code (8 atoms): 4 s on 16 vCPUs (AMD EPYC).", "HSE06 band edges of a bulk crystal in our DFT code (8 atoms): 6 s on 16 vCPUs (AMD EPYC).", "r²SCAN+rVV10 relaxation of a slab in our DFT code, 9 runs (36 to 92 atoms): 61 to 4,218 s each on 16 vCPUs (AMD EPYC).", "r²SCAN+rVV10 single point of a slab in our DFT code, 3 runs (92 atoms): 343 to 1,089 s each on 60 vCPUs (AMD EPYC, Intel Xeon).", "r²SCAN+rVV10 single point of a slab in our DFT code, 4 runs (36 to 56 atoms): 62 to 92 s each on 16 vCPUs (AMD EPYC, Intel Xeon)."]}